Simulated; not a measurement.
{"formula": "ScZrNi2Sb2", "space_group": "I-42d", "property": "Bader charges", "method": {"name": "r²SCAN, with Bader's analysis of the density", "program": "our DFT code", "known_error": "In our tests on over 100 crystals, our DFT code's and VASP's mean charges of an element differed by 0.01 e in the median, and by about 0.3 e at most, in perchlorates, where our DFT code's match a calculation with all the electrons."}, "notes": ["A Bader charge is not an oxidation state: in a salt it's usually smaller, and in an alloy it also counts how the atoms share the space.", "Our own script averages the atoms' charges, and gives any maximum of the density on a bond between two like atoms of a non-metal or metalloid to those atoms.", "Electrons between the atoms, as in an electride, count as an atom's unless the density has a maximum there.", "The values leave out spin–orbit coupling."], "values": {"mean_charges_e": {"Sc": 1.53, "Zr": 1.53, "Ni": -0.83, "Sb": -0.7}, "mean_basin_volumes_Å3": {"Sc": 11.4, "Zr": 14.9, "Ni": 15.9, "Sb": 27.5}}, "structure": {"cell": {"a": 6.094, "c": 12.187}, "sites": [["Sc", "4a", 0, 0, 0], ["Zr", "4b", 0, 0, 0.5], ["Ni", "8d", 0.2551, 0.25, 0.125], ["Sb", "8c", 0, 0, 0.2475]], "relaxed_in": "r²SCAN", "starting_structure": "a guess, made by putting other elements into another crystal's structure, and relaxing or resizing it with learned potentials"}, "ground_state": {"method": "r²SCAN", "program": "our DFT code", "energy_above_hull_meV_per_atom": 4, "magnetic_order": "none"}, "run_times": {"this_property": ["Our DFT code, r²SCAN single point with Bader charges (12 atoms, 392 k-points): 63 s on 4 vCPUs (AMD EPYC)."]}}